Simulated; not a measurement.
{"material": "Fm-3m NaCl(100) on I-42d CuInSe₂(110)", "family": "junctions of semiconductors and insulators", "design": {"substrate": "CuInSe2", "film": "NaCl", "fit": 1}, "method": "One abrupt interface between two stoichiometric slabs in vacuum, at 0 K, with the film strained to the substrate. Indices are on the axes of each space group's standard setting. Each crystal was relaxed beforehand in r²SCAN+rVV10 in VASP. The learned potential PET-MAD ranked its faces and endings, and with D3 chose the arrangement, and but for magnetic metals and some other magnets set the film's thinning and inner displacements and each slab's far face, which DFT holds as they are. r²SCAN+rVV10 in our DFT code (PAW, 480 eV, dipole correction) relaxed up to 6 Å on each side of the interface, and the same atoms of each slab alone, for up to three pairs of endings. The values are those of the pair with the highest work of separation less the cost of its two cuts, which is the potential's less what the bare slabs gain in DFT. Band edges are those of the unstrained bulk crystals in HSE06, plus any spin–orbit shift from r²SCAN in VASP, lined up by the atoms' potentials in each slab's middle, and followed to the interface along any field there.", "check_against_measurements": {"summary": "The valence offsets were compared with published measurements on 103 pairs, whatever face was measured, and the conduction offsets on 40, many of them derived from measured gaps. They were 0.91 and 0.93 eV off (root mean square). Half of the valence offsets were within 0.38 eV, but 19 missed by over 1 eV, and the worst by 3.9 eV. Sorted afterwards, those with a face that is said to be made neutral by a partly filled plane, or with a warning of a field, did no better than predicting no change, and those with a gap of over 6 eV were about 1.2 eV off. The work and the dipole are unchecked. About a fifth of the library was added after this comparison: most of its magnets, ordered alloys and semimetals, every crystal of over 24 atoms, and those with Pr, Nd or a noble gas.", "properties": {"valence offset": {"bar": "missed, with a mean error in a change of 0.92 eV, against a bar of 0.35 and 1.76 for predicting no change", "least_change_taken_as_resolved": "0.95 eV"}, "conduction offset": {"bar": "missed, with a mean error in a change of 0.70 eV, against a bar of 0.35 and 1.42 for predicting no change", "least_change_taken_as_resolved": "0.95 eV"}}}, "known_limit": "Our DFT code often warns that a k-mesh, which is shifted off Γ, lacks the crystal's symmetry. For 107 bulk crystals with that warning, the HSE06 gaps were within 0.1 eV of VASP's. Its effect on the slabs is untested.", "warnings": ["Nothing tests how far the two crystals would react in time, or whether this interface could be grown. Other faces, endings or oxygen contents can give very different values."], "caution": "Some of these results are doubtful; see the notes after them.", "substrate": {"formula": "CuInSe2", "space_group": "I-42d", "lattice_lengths_A": [5.786, 5.786, 11.613], "face": "(110)", "cells_in_the_ending": 1, "outer_planes_before_relaxing": "CuInSe₂, CuInSe₂ at 2.2 Å", "on_the_relaxed_bare_face": "each element's outermost atom lies at a depth of 0.0 Å for Se, 0.8 Å for In and 0.9 Å for Cu", "hse06_gap_eV": 0.74, "r2scan_rvv10_gap_without_spin_orbit_coupling_eV": 0.03, "spin_orbit_coupling_included": true, "bare_ionisation_energy_eV": 5.54, "bare_electron_affinity_eV": 4.8}, "film": {"formula": "NaCl", "space_group": "Fm-3m", "lattice_lengths_A": [5.551, 5.551, 5.551], "face": "(100)", "cells_in_the_ending": 1, "outer_planes_before_relaxing": "NaCl, NaCl at 2.8 Å", "on_the_relaxed_bare_face": "each element's outermost atom lies at a depth of 0.0 Å for Cl and 0.1 Å for Na", "note": "The lattice lengths are the unstrained crystal's, and the bare levels the strained film's.", "hse06_gap_eV": 6.69, "r2scan_rvv10_gap_without_spin_orbit_coupling_eV": 6.02, "spin_orbit_coupling_included": false, "bare_ionisation_energy_eV": 7.53, "bare_electron_affinity_eV": 0.84}, "fit": "6 cells of NaCl(100) on 2 of CuInSe₂(110), with [011] along [1-10], in 95.0 Å² and 172 atoms; the film is strained by +4.2% and −1.4% in the plane and −0.4% along its normal", "values": {"valence_offset_eV": -3.37, "conduction_offset_eV": 2.57, "work_of_separation_J_per_m2": 0.3, "shortest_distance_across_A": 2.7, "interface_dipole_eV": -1.38, "alignment": "straddling (type I), with the lower conduction edge in CuInSe₂ and the higher valence edge in CuInSe₂"}, "standard_errors": {}, "definitions": {"valence_offset_eV": "The film's valence edge less the substrate's.", "conduction_offset_eV": "The film's conduction edge less the substrate's.", "work_of_separation_J_per_m2": "The energy to part the interface into two relaxed slabs, with the film still strained.", "shortest_distance_across_A": "The shortest distance between an atom of the substrate and one of the film.", "interface_dipole_eV": "How far joining raises the film's levels against the substrate's, from where a common vacuum level puts them."}, "search": ["the learned potential PET-MAD, with D3's dispersion, relaxed 32 placings, and has a work of separation of 0.37 J/m² for this one", "CuInSe₂ ends, before relaxing and in one cell of its face, in CuInSe₂, CuInSe₂ at 2.2 Å", "NaCl ends, before relaxing and in one cell of its face, in NaCl, NaCl at 2.8 Å"], "other_endings": [], "bonding": "shortest distance across 2.70 Å (Cl–In, the film's atom first); contacts within 1.17 times their covalent radii and 0.7 Å of both atoms' shortest: Cl–In 2.1 per nm² at 2.70–2.84 Å, Na–Se 4.2 per nm² at 2.87–3.04 Å", "structure": {"cell_A": [[4.713, 6.689, 0.0], [-9.493, 6.689, 0.0], [0.0, 0.0, 53.76]], "symbols": "Se Cu In Se Se Cu In Se Se Cu In Se Se Cu In Se Se Cu In Se Se Cu In Se Se Cu In Se Se Cu In Se Se Cu In Se Se Cu In Se Se Cu In Se Se Cu In Se Se Cu In Se Se Cu In Se Se Cu In Se Se Cu In Se Se Cu In Se Se Cu In Se Se Cu In Se Se Cu In Se Se Cu In Se Se Cu In Se Na Cl Na Cl Na Cl Na Cl Na Cl Na Cl Na Cl Na Cl Na Cl Na Cl Na Cl Na Cl Na Cl Na Cl Na Cl Na Cl Na Cl Na Cl Na Cl Na Cl Na Cl Na Cl Na Cl Na Cl Na Cl Na Cl Na Cl Na Cl Na Cl Na Cl Na Cl Na Cl Na Cl Na Cl Na Cl Na Cl Na Cl Na Cl Na Cl Na Cl Na Cl Na Cl", "substrate_atoms": 88, "positions_from_the_learned_potential_A": [[-4.78, 10.77, 6.92], [-6.83, 9.76, 7.64], [-1.91, 6.52, 7.62], [-6.94, 7.62, 6.75], [1.19, 4.34, 8.96], [-6.18, 6.82, 8.86], [-3.58, 9.95, 9.06], [-3.76, 7.38, 9.19], [-7.21, 7.45, 10.96], [4.7, 6.68, 11.07], [2.36, 3.38, 11.09], [-4.69, 10.96, 11.22], [-3.51, 7.63, 13.01], [-1.2, 3.34, 13.13], [-5.94, 6.69, 13.13], [1.1, 4.08, 13.26], [-4.84, 10.77, 15.06], [2.36, 3.34, 15.18], [0.0, 0.0, 15.18], [-7.06, 7.63, 15.3], [1.24, 4.28, 17.1], [-5.94, 6.69, 17.23], [-3.59, 10.03, 17.23], [-3.65, 7.42, 17.35], [-7.2, 7.42, 19.15], [0.0, 0.0, 19.27], [2.36, 3.34, 19.27], [-4.7, 10.97, 19.4], [-3.51, 7.63, 21.19], [-1.2, 3.34, 21.32], [-5.94, 6.69, 21.32], [1.1, 4.08, 21.44], [-4.82, 10.75, 23.23], [-7.1, 9.99, 23.33], [-4.78, 13.36, 23.35], [-7.06, 7.59, 23.5], [1.27, 4.3, 25.21], [-6.16, 6.71, 25.56], [-3.58, 10.04, 25.44], [-3.79, 7.44, 25.5], [-7.14, 7.43, 27.6], [-9.15, 6.58, 26.83], [-7.08, 9.95, 27.3], [-4.72, 11.02, 27.55], [-2.39, 4.08, 6.92], [0.28, 9.76, 7.64], [-9.01, 6.52, 7.62], [0.16, 7.62, 6.75], [-5.91, 4.34, 8.96], [0.92, 6.82, 8.86], [-1.19, 3.27, 9.06], [3.34, 7.38, 9.19], [-0.11, 7.45, 10.96], [-2.4, 6.68, 11.07], [-4.74, 3.38, 11.09], [-2.3, 4.27, 11.22], [-1.12, 0.94, 13.01], [-3.59, 10.03, 13.13], [1.16, 6.69, 13.13], [-1.29, 10.77, 13.26], [-2.45, 4.08, 15.06], [-0.03, 10.03, 15.18], [-2.39, 6.69, 15.18], [0.05, 7.63, 15.3], [-5.86, 4.28, 17.1], [1.16, 6.69, 17.23], [-1.2, 3.34, 17.23], [3.46, 7.42, 17.35], [-0.1, 7.42, 19.15], [-2.39, 6.69, 19.27], [-0.03, 10.03, 19.27], [-2.31, 4.28, 19.4], [-1.12, 0.94, 21.19], [-3.59, 10.03, 21.32], [1.16, 6.69, 21.32], [-1.29, 10.77, 21.44], [-2.49, 4.1, 23.2], [-4.8, 3.4, 23.44], [-2.42, 6.71, 23.39], [0.01, 7.66, 23.45], [-5.87, 4.3, 25.4], [1.04, 6.7, 25.39], [-1.13, 3.33, 25.28], [3.37, 7.43, 25.44], [0.04, 7.27, 27.45], [-2.07, 6.57, 26.8], [0.23, 9.77, 27.27], [-2.2, 4.28, 27.43], [-1.75, 3.75, 46.91], [-4.51, 3.19, 47.01], [-4.5, 3.2, 44.21], [0.6, 7.09, 44.18], [-2.56, 9.32, 41.43], [-4.52, 3.19, 41.43], [-4.52, 3.19, 38.67], [-4.92, 5.98, 38.67], [-2.56, 9.32, 35.9], [-4.52, 3.19, 35.9], [-4.53, 3.2, 33.16], [-2.52, 9.31, 33.15], [-2.69, 9.29, 30.39], [-4.69, 3.36, 29.95], [-8.08, 8.21, 46.91], [-1.35, 0.96, 47.01], [-1.34, 0.97, 44.21], [-5.73, 11.55, 44.18], [0.6, 7.09, 41.43], [-1.35, 0.96, 41.43], [-1.35, 0.96, 38.67], [-1.76, 3.75, 38.67], [0.6, 7.09, 35.9], [-1.35, 0.96, 35.9], [-1.35, 0.96, 33.1], [0.61, 7.08, 33.02], [0.61, 7.11, 30.25], [-1.36, 0.97, 30.3], [-4.92, 5.98, 46.91], [-7.68, 5.42, 47.01], [-7.67, 5.43, 44.21], [-2.56, 9.32, 44.18], [-5.73, 11.55, 41.43], [-7.68, 5.42, 41.43], [-7.68, 5.42, 38.67], [-8.08, 8.21, 38.67], [-5.73, 11.55, 35.9], [-7.68, 5.42, 35.9], [-7.67, 5.41, 33.21], [-5.78, 11.56, 33.14], [-5.57, 11.6, 30.41], [-2.9, 12.04, 30.56], [0.6, 7.09, 46.91], [-2.16, 6.53, 47.01], [-2.15, 6.54, 44.21], [-1.75, 3.75, 44.18], [-4.92, 5.98, 41.43], [-2.16, 6.53, 41.43], [-2.16, 6.53, 38.67], [-2.56, 9.32, 38.67], [-4.92, 5.98, 35.9], [-2.16, 6.53, 35.9], [-2.18, 6.54, 33.13], [-4.91, 5.95, 33.14], [-4.98, 6.15, 30.37], [-2.19, 6.53, 30.41], [-5.73, 11.55, 46.91], [1.01, 4.3, 47.01], [1.02, 4.31, 44.21], [-8.08, 8.21, 44.18], [-1.76, 3.75, 41.43], [1.01, 4.3, 41.43], [1.01, 4.3, 38.67], [0.6, 7.09, 38.67], [-1.76, 3.75, 35.9], [1.01, 4.3, 35.9], [1.01, 4.3, 33.23], [-1.74, 3.74, 33.02], [-1.72, 3.74, 30.25], [1.25, 4.16, 29.49], [-2.56, 9.32, 46.91], [-5.32, 8.76, 47.01], [-5.31, 8.77, 44.21], [-4.92, 5.98, 44.18], [-8.08, 8.21, 41.43], [-5.32, 8.76, 41.43], [-5.32, 8.76, 38.67], [-5.73, 11.55, 38.67], [-8.08, 8.21, 35.9], [-5.32, 8.76, 35.9], [-5.31, 8.77, 33.19], [-8.1, 8.25, 33.11], [-8.05, 8.03, 30.36], [-5.35, 8.82, 30.52]], "relaxed_positions_A": [[-4.78, 10.77, 6.92], [-6.83, 9.76, 7.64], [-1.91, 6.52, 7.62], [-6.94, 7.62, 6.75], [1.19, 4.34, 8.96], [-6.18, 6.82, 8.86], [-3.58, 9.95, 9.06], [-3.76, 7.38, 9.19], [-7.21, 7.45, 10.96], [4.7, 6.68, 11.07], [2.36, 3.38, 11.09], [-4.69, 10.96, 11.22], [-3.51, 7.63, 13.01], [-1.2, 3.34, 13.13], [-5.94, 6.69, 13.13], [1.1, 4.08, 13.26], [-4.84, 10.77, 15.06], [2.36, 3.34, 15.18], [0.0, 0.0, 15.18], [-7.06, 7.63, 15.3], [1.24, 4.28, 17.1], [-5.94, 6.69, 17.23], [-3.59, 10.03, 17.23], [-3.65, 7.42, 17.35], [-7.2, 7.42, 19.15], [0.0, 0.0, 19.27], [2.36, 3.34, 19.27], [-4.7, 10.97, 19.4], [-3.51, 7.63, 21.19], [-1.2, 3.34, 21.32], [-5.94, 6.69, 21.32], [1.1, 4.08, 21.44], [-4.83, 10.76, 23.23], [-7.11, 10.01, 23.34], [-4.78, 13.36, 23.34], [-7.06, 7.61, 23.5], [1.28, 4.31, 25.24], [-6.13, 6.72, 25.55], [-3.58, 10.05, 25.42], [-3.78, 7.45, 25.49], [-7.13, 7.4, 27.6], [-9.14, 6.56, 26.85], [-7.06, 9.93, 27.31], [-4.7, 11.01, 27.56], [-2.39, 4.08, 6.92], [0.28, 9.76, 7.64], [-9.01, 6.52, 7.62], [0.16, 7.62, 6.75], [-5.91, 4.34, 8.96], [0.92, 6.82, 8.86], [-1.19, 3.27, 9.06], [3.34, 7.38, 9.19], [-0.11, 7.45, 10.96], [-2.4, 6.68, 11.07], [-4.74, 3.38, 11.09], [-2.3, 4.27, 11.22], [-1.12, 0.94, 13.01], [-3.59, 10.03, 13.13], [1.16, 6.69, 13.13], [-1.29, 10.77, 13.26], [-2.45, 4.08, 15.06], [-0.03, 10.03, 15.18], [-2.39, 6.69, 15.18], [0.05, 7.63, 15.3], [-5.86, 4.28, 17.1], [1.16, 6.69, 17.23], [-1.2, 3.34, 17.23], [3.46, 7.42, 17.35], [-0.1, 7.42, 19.15], [-2.39, 6.69, 19.27], [-0.03, 10.03, 19.27], [-2.31, 4.28, 19.4], [-1.12, 0.94, 21.19], [-3.59, 10.03, 21.32], [1.16, 6.69, 21.32], [-1.29, 10.77, 21.44], [-2.48, 4.09, 23.21], [-4.79, 3.39, 23.42], [-2.41, 6.7, 23.38], [0.02, 7.66, 23.46], [-5.86, 4.31, 25.38], [1.07, 6.7, 25.4], [-1.12, 3.33, 25.3], [3.39, 7.43, 25.46], [0.03, 7.25, 27.45], [-2.08, 6.57, 26.8], [0.23, 9.74, 27.23], [-2.23, 4.29, 27.44], [-1.75, 3.75, 46.92], [-4.51, 3.19, 47.03], [-4.5, 3.2, 44.23], [0.61, 7.09, 44.2], [-2.56, 9.32, 41.45], [-4.51, 3.19, 41.45], [-4.51, 3.19, 38.68], [-4.91, 5.98, 38.68], [-2.56, 9.32, 35.92], [-4.51, 3.19, 35.92], [-4.52, 3.2, 33.1], [-2.52, 9.31, 33.18], [-2.67, 9.3, 30.38], [-4.65, 3.31, 30.05], [-8.07, 8.21, 46.92], [-1.34, 0.96, 47.03], [-1.33, 0.97, 44.23], [-5.72, 11.55, 44.2], [0.61, 7.09, 41.45], [-1.34, 0.96, 41.45], [-1.34, 0.96, 38.68], [-1.75, 3.75, 38.68], [0.61, 7.09, 35.92], [-1.34, 0.96, 35.92], [-1.34, 0.96, 33.1], [0.61, 7.07, 33.05], [0.61, 7.09, 30.26], [-1.35, 0.97, 30.33], [-4.91, 5.98, 46.92], [-7.67, 5.42, 47.03], [-7.66, 5.43, 44.23], [-2.56, 9.32, 44.2], [-5.72, 11.55, 41.45], [-7.67, 5.42, 41.45], [-7.67, 5.42, 38.68], [-8.08, 8.21, 38.68], [-5.72, 11.55, 35.92], [-7.67, 5.42, 35.92], [-7.66, 5.41, 33.21], [-5.77, 11.56, 33.16], [-5.58, 11.59, 30.41], [-2.9, 12.04, 30.58], [0.61, 7.09, 46.92], [-2.15, 6.53, 47.03], [-2.14, 6.54, 44.23], [-1.75, 3.75, 44.2], [-4.91, 5.98, 41.45], [-2.15, 6.53, 41.45], [-2.15, 6.53, 38.68], [-2.56, 9.32, 38.68], [-4.91, 5.98, 35.92], [-2.15, 6.53, 35.92], [-2.17, 6.54, 33.14], [-4.9, 5.95, 33.17], [-4.96, 6.12, 30.34], [-2.18, 6.53, 30.43], [-5.72, 11.55, 46.92], [1.01, 4.3, 47.03], [1.02, 4.31, 44.23], [-8.08, 8.21, 44.2], [-1.75, 3.75, 41.45], [1.01, 4.3, 41.45], [1.01, 4.3, 38.68], [0.61, 7.09, 38.68], [-1.75, 3.75, 35.92], [1.01, 4.3, 35.92], [1.02, 4.3, 33.2], [-1.73, 3.74, 33.06], [-1.72, 3.73, 30.26], [1.25, 4.15, 29.56], [-2.55, 9.32, 46.92], [-5.32, 8.76, 47.03], [-5.31, 8.77, 44.23], [-4.91, 5.98, 44.2], [-8.08, 8.21, 41.45], [-5.32, 8.76, 41.45], [-5.32, 8.76, 38.68], [-5.72, 11.55, 38.68], [-8.08, 8.21, 35.92], [-5.32, 8.76, 35.92], [-5.31, 8.76, 33.19], [-8.1, 8.25, 33.14], [-8.06, 8.03, 30.36], [-5.34, 8.81, 30.54]], "largest_force_eV_per_A": 0.061}, "notes_on_the_results": {"warnings": ["r²SCAN all but closes CuInSe₂'s gap, so its edges are less sure."]}, "run_times": ["structure search with the learned potential PET-MAD and D3 (172 atoms): 296 s on 16 vCPUs (Intel Xeon).", "r²SCAN+rVV10 potentials and edges of a bulk crystal in our DFT code, 2 runs (2 to 8 atoms): 4 to 10 s each on 16 vCPUs (AMD EPYC).", "HSE06 band edges of a bulk crystal in our DFT code, 2 runs (2 to 8 atoms): 5 to 13 s each on 16 vCPUs (AMD EPYC, Intel Xeon).", "r²SCAN+rVV10 relaxation of a slab in our DFT code, 3 runs (84 to 172 atoms): 53 to 438 s each on 16 vCPUs (AMD EPYC, Intel Xeon).", "r²SCAN+rVV10 single point of a slab in our DFT code, 3 runs (84 to 172 atoms): 35 to 378 s each on 16 vCPUs (AMD EPYC, Intel Xeon)."]}